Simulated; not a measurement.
{"formula": "Zn4OF6", "space_group": "P4_2/nmc", "property": "band gap", "method": {"name": "HSE06, without phonons or spin–orbit coupling, but for the values that name the coupling", "program": "dft"}, "caution": "The crystal's structure or ground state is in some doubt; see the notes after the results.", "values": {"band_gap_eV": 5.18, "gap_type": "indirect", "valence_top_at": "M", "conduction_bottom_at": "Γ", "least_direct_gap_eV": 5.27, "least_direct_gap_at": "Γ", "band_gap_with_spin_orbit_eV": 5.18}, "structure": {"origin_choice": 2, "cell": {"a": 6.864, "c": 5.067}, "sites": [["Zn", "8g", 0.25, 0.5067, 0.0523], ["O", "2a", 0.75, 0.25, 0.75], ["F", "4d", 0.25, 0.25, 0.3989], ["F", "8f", 0.5427, 0.4573, 0.25]], "relaxed_in": "r²SCAN", "starting_structure": "a guess, made by putting other elements into another crystal's structure, and relaxing or resizing it with learned potentials"}, "ground_state": {"method": "r²SCAN", "program": "dft", "energy_above_hull_meV_per_atom": 41, "band_gap_eV": 3.56, "magnetic_order": "none"}, "notes_on_the_results": {"notes": ["Spin–orbit coupling doesn't change the gap in r²SCAN on this structure, and so is taken not to change HSE06's.", "The remaining notes are on the crystal's structure and ground state.", "Learned potentials relaxed some other structures of this formula and put them higher, and DFT didn't calculate them, so one may still be lower."], "on_the_method": {"known_error": "In our tests on crystals other than halides to which it gave 4 to 6 eV, HSE06 missed 14 measured band gaps by 0.4 eV on average, nearly always too narrow, and 28 edges of absorption by as much, either way."}}, "run_times": {"this_property": ["HSE06 single point with band energies (22 atoms, 36 k-points, bands at 5 k-points): 26 s on 16 vCPUs (AMD EPYC).", "r²SCAN+SOC single point with band energies (22 atoms, 48 k-points, with a search for the band edges over many further k-points): 14 s on 16 vCPUs (AMD EPYC).", "Together these used 11 vCPU-minutes.", "Of these, the runs added for a study of the band edges with spin–orbit coupling (methods run: r²SCAN+SOC) used 3.7 vCPU-minutes.", "A calculation may also rest on runs that weren't added for it."]}}